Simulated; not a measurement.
{"material": "Fm-3m Ir(100) on I4₁/amd TiO₂(112)", "family": "metals on semiconductors and insulators", "design": {"substrate": "TiO2 I4_1/amd", "film": "Ir", "fit": 1}, "method": "One abrupt interface between two stoichiometric slabs in vacuum, at 0 K, with the film strained to the substrate. Indices are on the axes of each space group's standard setting. Each crystal was relaxed beforehand in r²SCAN+rVV10 in VASP. The learned potential PET-MAD ranked its faces and endings, and with D3 chose the arrangement, and but for magnetic metals and some other magnets set the film's thinning and inner displacements and each slab's far face, which DFT holds as they are. r²SCAN+rVV10 in our DFT code (PAW, 480 eV, dipole correction) relaxed up to 6 Å on each side of the interface, and the same atoms of each slab alone, for up to three pairs of endings. The values are those of the pair with the highest work of separation less the cost of its two cuts, which is the potential's less what the bare slabs gain in DFT. Band edges are those of the unstrained bulk crystals in HSE06, plus any spin–orbit shift from r²SCAN in VASP, lined up by the atoms' potentials in each slab's middle, and followed to the interface along any field there.", "check_against_measurements": {"summary": "The barriers were compared with published measurements on 249 pairs, whatever face was measured and with a pair's two barriers related by its measured gap, and were 0.45 eV off for electrons and 0.53 for holes (root mean square), with the largest misses on wide gaps. Their differences between two substrates under one metal beat predicting none, though for electrons only narrowly without the gaps of over 5 eV, but those between two metals on one substrate didn't: they were 0.44 eV off against 0.38, though 70% of those measured at 0.2 eV or more had the right sign. The works were compared with those of 62 pairs, mostly from liquid drops on ceramics or glass and then raised by 28% (the median by which the solid metals' calculated surface energies exceed their liquids' measured surface tensions), and were 0.76 J/m² too high on average, most of all on nitrides, SiC and diamond, and their differences were worse than predicting none (1.04 against 0.54 J/m²). The dipole is unchecked. Where two metals' barriers were calculated to differ by 0.65 eV or more, the measured difference was typically a third of that, so a ranking of metals is the calculation's, and may not hold in real contacts. The 25 electron barriers that were calculated at 0.6 eV or less, with 1.5 eV or more for holes, were 0.5 eV too low on average. About a fifth of the library was added after this comparison: most of its magnets, ordered alloys and semimetals, every crystal of over 24 atoms, and those with Pr, Nd or a noble gas. Eleven electron barriers with those metals, seven of them Cr's, were then 0.77 eV off, or 0.43 without Cr on BN, which was 2.2 eV too low. Three more were stopped unfinished.", "properties": {"electron barrier": {"bar": "missed, with an error in a change of substrate of 0.63 eV, against a bar of 0.40 and 1.31 for predicting no change", "least_change_taken_as_resolved": "0.65 eV"}, "hole barrier": {"bar": "missed, with an error in a change of substrate of 0.80 eV, against a bar of 0.40 and 1.71 for predicting no change", "least_change_taken_as_resolved": "0.8 eV"}}, "failed": {"a barrier's change between two metals on one substrate": "an error of 0.44 eV, against a bar of 0.40 and 0.38 for predicting no change", "work of separation": "an error in a change of 1.04 J/m², against a bar of 0.45 and 0.54 for predicting no change"}}, "known_limit": "Against measurements of liquid metals on crystals with a gap, this method's works of separation did worse than predicting no change. They are those of ideal, clean faces, and can be many times the measured ones, above all on diamond, SiC and nitrides. Our DFT code often warns that a k-mesh, which is shifted off Γ, lacks the crystal's symmetry. For 107 bulk crystals with that warning, the HSE06 gaps were within 0.1 eV of VASP's. Its effect on the slabs is untested.", "warnings": ["Nothing tests how far the two crystals would react in time, or whether this interface could be grown. Other faces, endings or oxygen contents can give very different values."], "caution": "Some of these results are doubtful; see the notes after them.", "substrate": {"formula": "TiO2", "space_group": "I4_1/amd", "lattice_lengths_A": [3.785, 3.785, 9.516], "face": "(112)", "cells_in_the_ending": 1, "outer_planes_before_relaxing": "O₂, Ti₂ at 1.0 Å, O₂ at 1.9 Å, O₂ at 2.3 Å", "on_the_relaxed_bare_face": "each element's outermost atom lies at a depth of 0.0 Å for O and 1.0 Å for Ti", "hse06_gap_eV": 3.59, "r2scan_rvv10_gap_without_spin_orbit_coupling_eV": 2.48, "spin_orbit_coupling_included": false, "bare_ionisation_energy_eV": 8.77, "bare_electron_affinity_eV": 5.17}, "film": {"formula": "Ir", "space_group": "Fm-3m", "lattice_lengths_A": [3.833, 3.833, 3.833], "face": "(100)", "cells_in_the_ending": 1, "outer_planes_before_relaxing": "Ir, Ir at 1.9 Å", "note": "The lattice lengths are the unstrained crystal's, and the bare levels the strained film's.", "bare_work_function_eV": 5.73}, "fit": "4 cells of Ir(100) on 1 of TiO₂(112), with [01-1] along [1-10], in 29.2 Å² and 76 atoms; the film is strained by +0.7% and −1.2% in the plane and +0.3% along its normal", "values": {"electron_barrier_eV": 0.4, "hole_barrier_eV": 3.19, "work_of_separation_J_per_m2": 1.65, "shortest_distance_across_A": 2.04, "interface_dipole_eV": 0.16}, "standard_errors": {"electron_barrier_eV": 0.2, "hole_barrier_eV": 0.2, "interface_dipole_eV": 0.2}, "definitions": {"electron_barrier_eV": "The substrate's conduction edge less the Fermi level.", "hole_barrier_eV": "The Fermi level less the substrate's valence edge.", "work_of_separation_J_per_m2": "The energy to part the interface into two relaxed slabs, with the film still strained.", "shortest_distance_across_A": "The shortest distance between an atom of the substrate and one of the film.", "interface_dipole_eV": "How far joining raises the film's levels against the substrate's, from where a common vacuum level puts them.", "standard_errors": "Rough allowances for tied endings, a field in a slab, charge in r²SCAN's bands or a semimetal's gap on the k-mesh. They aren't statistical, and leave out the method's own error."}, "search": ["the learned potential PET-MAD, with D3's dispersion, relaxed 32 placings, and has a work of separation of 1.53 J/m² for this one", "TiO₂ ends, before relaxing and in one cell of its face, in O₂, Ti₂ at 1.0 Å, O₂ at 1.9 Å, O₂ at 2.3 Å"], "other_endings": [], "bonding": "shortest distance across 2.04 Å (Ir–O, the film's atom first); contacts within 1.17 times their covalent radii and 0.7 Å of both atoms' shortest: Ir–O 13.7 per nm² at 2.04–2.10 Å, Ir–Ti 6.8 per nm² at 2.58 Å", "structure": {"cell_A": [[5.353, 0.0, 0.0], [0.0, 5.459, 0.0], [0.0, 0.0, 44.8]], "symbols": "O O Ti Ti O O O O Ti Ti O O O O Ti Ti O O O O Ti Ti O O O O Ti Ti O O O O Ti Ti O O O O Ti Ti O O O O Ti Ti O O Ir Ir Ir Ir Ir Ir Ir Ir Ir Ir Ir Ir Ir Ir Ir Ir Ir Ir Ir Ir Ir Ir Ir Ir Ir Ir Ir Ir", "substrate_atoms": 48, "positions_from_the_learned_potential_A": [[4.09, 4.95, 6.95], [5.28, 2.22, 6.95], [4.23, 1.0, 7.94], [5.14, 3.73, 7.94], [0.07, 0.15, 8.93], [3.95, 2.88, 8.93], [1.33, 3.52, 9.19], [2.68, 0.79, 9.19], [1.42, 5.18, 10.22], [2.59, 2.45, 10.22], [2.69, 4.19, 11.19], [1.33, 1.46, 11.18], [3.99, 2.12, 11.57], [0.02, 4.85, 11.57], [4.01, 3.83, 12.53], [5.35, 1.1, 12.53], [5.35, 2.83, 13.5], [4.01, 0.1, 13.5], [1.34, 0.79, 13.89], [2.68, 3.52, 13.89], [1.34, 2.52, 14.86], [2.68, 5.25, 14.86], [2.68, 1.52, 15.84], [1.34, 4.25, 15.84], [4.01, 4.94, 16.22], [5.35, 2.21, 16.22], [4.01, 1.21, 17.2], [5.35, 3.94, 17.2], [5.35, 0.21, 18.17], [4.01, 2.94, 18.17], [1.34, 3.62, 18.56], [2.68, 0.9, 18.56], [1.34, 5.35, 19.53], [2.68, 2.62, 19.53], [2.69, 4.35, 20.51], [1.32, 1.62, 20.5], [4.0, 2.28, 20.9], [0.02, 5.01, 20.9], [4.05, 4.05, 21.85], [5.32, 1.32, 21.85], [5.28, 2.98, 22.87], [4.09, 0.25, 22.87], [1.37, 1.06, 23.19], [2.64, 3.79, 23.19], [1.41, 2.78, 24.13], [2.6, 0.05, 24.14], [3.25, 1.73, 24.89], [0.76, 4.46, 24.89], [2.01, 4.43, 37.85], [3.34, 3.07, 36.02], [2.0, 4.44, 34.09], [3.34, 3.08, 32.16], [2.01, 4.44, 30.21], [3.36, 3.09, 28.3], [2.09, 4.43, 26.43], [4.69, 4.43, 37.85], [0.67, 3.07, 36.02], [4.68, 4.44, 34.09], [0.66, 3.08, 32.16], [4.68, 4.43, 30.25], [0.65, 3.05, 28.31], [4.64, 4.47, 26.38], [2.01, 1.71, 37.85], [3.34, 0.34, 36.02], [2.0, 1.71, 34.09], [3.34, 0.35, 32.16], [2.0, 1.71, 30.22], [3.36, 0.32, 28.31], [1.93, 1.7, 26.43], [4.69, 1.71, 37.85], [0.67, 0.34, 36.02], [4.68, 1.71, 34.09], [0.66, 0.35, 32.16], [4.68, 1.7, 30.25], [0.65, 0.36, 28.3], [4.72, 1.74, 26.38]], "relaxed_positions_A": [[4.09, 4.95, 6.95], [5.28, 2.22, 6.95], [4.23, 1.0, 7.94], [5.14, 3.73, 7.94], [0.07, 0.15, 8.93], [3.95, 2.88, 8.93], [1.33, 3.52, 9.19], [2.68, 0.79, 9.19], [1.42, 5.18, 10.22], [2.59, 2.45, 10.22], [2.69, 4.19, 11.19], [1.33, 1.46, 11.18], [3.99, 2.12, 11.57], [0.02, 4.85, 11.57], [4.01, 3.83, 12.53], [5.35, 1.1, 12.53], [5.35, 2.83, 13.5], [4.01, 0.1, 13.5], [1.34, 0.79, 13.89], [2.68, 3.52, 13.89], [1.34, 2.52, 14.86], [2.68, 5.25, 14.86], [2.68, 1.52, 15.84], [1.34, 4.25, 15.84], [4.01, 4.94, 16.22], [5.35, 2.21, 16.22], [4.01, 1.21, 17.2], [5.35, 3.94, 17.2], [5.35, 0.21, 18.17], [4.01, 2.94, 18.17], [1.34, 3.62, 18.56], [2.68, 0.9, 18.56], [1.34, 5.35, 19.53], [2.68, 2.62, 19.53], [2.69, 4.35, 20.49], [1.32, 1.62, 20.49], [4.0, 2.28, 20.89], [0.02, 5.01, 20.89], [4.04, 4.05, 21.85], [5.33, 1.32, 21.85], [5.27, 2.98, 22.87], [4.1, 0.25, 22.87], [1.38, 1.07, 23.19], [2.63, 3.8, 23.19], [1.4, 2.79, 24.14], [2.62, 0.06, 24.14], [3.25, 1.75, 24.88], [0.76, 4.47, 24.88], [2.01, 4.45, 37.85], [3.35, 3.09, 36.02], [2.01, 4.46, 34.09], [3.34, 3.09, 32.15], [2.01, 4.46, 30.22], [3.36, 3.11, 28.31], [2.09, 4.47, 26.43], [4.69, 4.45, 37.85], [0.67, 3.09, 36.02], [4.68, 4.46, 34.09], [0.67, 3.09, 32.15], [4.68, 4.45, 30.25], [0.65, 3.07, 28.31], [4.65, 4.48, 26.4], [2.01, 1.72, 37.85], [3.35, 0.36, 36.02], [2.01, 1.73, 34.09], [3.34, 0.36, 32.15], [2.01, 1.73, 30.22], [3.36, 0.34, 28.31], [1.92, 1.74, 26.43], [4.69, 1.72, 37.85], [0.67, 0.36, 36.02], [4.68, 1.73, 34.09], [0.67, 0.36, 32.15], [4.68, 1.72, 30.25], [0.66, 0.38, 28.31], [4.71, 1.76, 26.4]], "largest_force_eV_per_A": 0.027}, "notes_on_the_results": {"warnings": ["The Fermi level has reached r²SCAN's own conduction band, whose carriers hold it back, so the barriers are less sure. The edges are read just behind the relaxed atoms."]}, "run_times": ["structure search with the learned potential PET-MAD and D3 (76 atoms): 180 s on 16 vCPUs (AMD EPYC).", "r²SCAN+rVV10 potentials and edges of a bulk crystal in our DFT code (6 atoms): 7 s on 16 vCPUs (Intel Xeon).", "HSE06 band edges of a bulk crystal in our DFT code (6 atoms): 8 s on 16 vCPUs (AMD EPYC).", "r²SCAN+rVV10 relaxation of a slab in our DFT code, 3 runs (28 to 76 atoms): 23 to 203 s each on 16 vCPUs (AMD EPYC).", "r²SCAN+rVV10 single point of a slab in our DFT code, 3 runs (28 to 76 atoms): 34 to 162 s each on 16 vCPUs (AMD EPYC, Intel Xeon)."]}